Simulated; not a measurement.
{"material": "Fd-3m Ge(100) on Cmcm DyCl₃(001)", "family": "junctions of semiconductors and insulators", "design": {"substrate": "DyCl3", "film": "Ge", "fit": 1}, "method": "One abrupt interface between two stoichiometric slabs in vacuum, at 0 K, with the film strained to the substrate. Indices are on the axes of each space group's standard setting. Each crystal was relaxed beforehand in r²SCAN+rVV10 in VASP. The learned potential PET-MAD ranked its faces and endings, and with D3 chose the arrangement, and but for magnetic metals and some other magnets set the film's thinning and inner displacements and each slab's far face, which DFT holds as they are. r²SCAN+rVV10 in our DFT code (PAW, 480 eV, dipole correction) relaxed up to 6 Å on each side of the interface, and the same atoms of each slab alone, for up to three pairs of endings. The values are those of the pair with the highest work of separation less the cost of its two cuts, which is the potential's less what the bare slabs gain in DFT. Band edges are those of the unstrained bulk crystals in HSE06, plus any spin–orbit shift from r²SCAN in VASP, lined up by the atoms' potentials in each slab's middle, and followed to the interface along any field there.", "check_against_measurements": {"summary": "The valence offsets were compared with published measurements on 103 pairs, whatever face was measured, and the conduction offsets on 40, many of them derived from measured gaps. They were 0.91 and 0.93 eV off (root mean square). Half of the valence offsets were within 0.38 eV, but 19 missed by over 1 eV, and the worst by 3.9 eV. Sorted afterwards, those with a face that is said to be made neutral by a partly filled plane, or with a warning of a field, did no better than predicting no change, and those with a gap of over 6 eV were about 1.2 eV off. The work and the dipole are unchecked. About a fifth of the library was added after this comparison: most of its magnets, ordered alloys and semimetals, every crystal of over 24 atoms, and those with Pr, Nd or a noble gas.", "properties": {"valence offset": {"bar": "missed, with a mean error in a change of 0.92 eV, against a bar of 0.35 and 1.76 for predicting no change", "least_change_taken_as_resolved": "0.95 eV"}, "conduction offset": {"bar": "missed, with a mean error in a change of 0.70 eV, against a bar of 0.35 and 1.42 for predicting no change", "least_change_taken_as_resolved": "0.95 eV"}}}, "known_limit": "Where our DFT code holds a lanthanide's 4f shell in the core, it uses pslibrary's PAW files with an added f projector. That projector was set by agreement with VASP, so a repeat in VASP isn't wholly independent. Our DFT code often warns that a k-mesh, which is shifted off Γ, lacks the crystal's symmetry. For 107 bulk crystals with that warning, the HSE06 gaps were within 0.1 eV of VASP's. Its effect on the slabs is untested.", "warnings": ["The 4f electrons of Dy are held in the core, as for a trivalent atom, by pslibrary's PAW files with an added f projector that was set by agreement with VASP.", "Nothing tests how far the two crystals would react in time, or whether this interface could be grown. Other faces, endings or oxygen contents can give very different values."], "substrate": {"formula": "DyCl3", "space_group": "Cmcm", "lattice_lengths_A": [3.777, 11.799, 8.463], "face": "(001)", "cells_in_the_ending": 1, "outer_planes_before_relaxing": "Cl, DyCl at 1.6 Å", "on_the_relaxed_bare_face": "each element's outermost atom lies at a depth of 0.0 Å for Cl and 1.7 Å for Dy", "hse06_gap_eV": 4.78, "r2scan_rvv10_gap_without_spin_orbit_coupling_eV": 3.98, "spin_orbit_coupling_included": true, "bare_ionisation_energy_eV": 8.62, "bare_electron_affinity_eV": 3.83}, "film": {"formula": "Ge", "space_group": "Fd-3m", "lattice_lengths_A": [5.658, 5.658, 5.658], "face": "(100)", "cells_in_the_ending": 1, "outer_planes_before_relaxing": "Ge, Ge at 1.4 Å, Ge at 2.8 Å", "note": "The lattice lengths are the unstrained crystal's, and the bare levels the strained film's.", "hse06_gap_eV": 0.67, "r2scan_rvv10_gap_without_spin_orbit_coupling_eV": 0.44, "spin_orbit_coupling_included": true, "bare_ionisation_energy_eV": 4.64, "bare_electron_affinity_eV": 3.96}, "fit": "4 cells of Ge(100) on 3 of DyCl₃(001), with [01-1] along [310], in 66.8 Å² and 132 atoms; the film is strained by +4.3% and +0.1% in the plane and −1.9% along its normal", "values": {"valence_offset_eV": 3.64, "conduction_offset_eV": -0.48, "work_of_separation_J_per_m2": 0.36, "shortest_distance_across_A": 2.49, "interface_dipole_eV": -0.35, "alignment": "straddling (type I), with the lower conduction edge in Ge and the higher valence edge in Ge"}, "standard_errors": {}, "definitions": {"valence_offset_eV": "The film's valence edge less the substrate's.", "conduction_offset_eV": "The film's conduction edge less the substrate's.", "work_of_separation_J_per_m2": "The energy to part the interface into two relaxed slabs, with the film still strained.", "shortest_distance_across_A": "The shortest distance between an atom of the substrate and one of the film.", "interface_dipole_eV": "How far joining raises the film's levels against the substrate's, from where a common vacuum level puts them."}, "search": ["the learned potential PET-MAD, with D3's dispersion, relaxed 32 placings, and has a work of separation of 0.33 J/m² for this one", "DyCl₃ ends, before relaxing and in one cell of its face, in Cl, DyCl at 1.6 Å", "Ge ends, before relaxing and in one cell of its face, in Ge, Ge at 1.4 Å, Ge at 2.8 Å", "the far face of Ge, away from the interface, is capped with hydrogen, which the count of atoms includes", "the potential has no spin, and was given Y in place of Dy"], "other_endings": [], "bonding": "shortest distance across 2.49 Å (Ge–Cl, the film's atom first); contacts within 1.17 times their covalent radii and 0.7 Å of both atoms' shortest: Ge–Cl 1.5 per nm² at 2.49 Å, Ge–Dy 3.0 per nm² at 3.31–3.44 Å", "structure": {"cell_A": [[5.665, 5.899, 0.0], [-5.665, 5.899, 0.0], [0.0, 0.0, 57.6]], "symbols": "Cl Dy Cl Cl Cl Dy Cl Cl Cl Dy Cl Cl Cl Dy Cl Cl Cl Dy Cl Cl Cl Dy Cl Cl Cl Dy Cl Cl Cl Dy Cl Cl Cl Dy Cl Cl Cl Dy Cl Cl Cl Dy Cl Cl Cl Dy Cl Cl Cl Dy Cl Cl Cl Dy Cl Cl Cl Dy Cl Cl Ge Ge Ge Ge Ge Ge Ge Ge Ge Ge Ge Ge Ge Ge Ge Ge H H Ge Ge Ge Ge Ge Ge Ge Ge Ge Ge Ge Ge Ge Ge Ge Ge H H Ge Ge Ge Ge Ge Ge Ge Ge Ge Ge Ge Ge Ge Ge Ge Ge H H Ge Ge Ge Ge Ge Ge Ge Ge Ge Ge Ge Ge Ge Ge Ge Ge H H", "substrate_atoms": 60, "positions_from_the_learned_potential_A": [[-0.0, 9.77, 6.85], [1.88, 8.81, 8.53], [-0.0, 6.9, 8.39], [-0.0, 10.08, 10.07], [1.89, 7.64, 11.19], [0.0, 8.93, 12.75], [-3.78, 4.89, 12.75], [1.89, 7.64, 14.31], [-0.0, 10.06, 15.43], [1.89, 8.77, 16.99], [0.0, 6.91, 16.99], [-0.0, 10.06, 18.54], [1.89, 7.64, 19.67], [0.0, 8.93, 21.22], [-3.78, 4.89, 21.22], [1.88, 7.67, 22.83], [-0.04, 10.06, 24.02], [1.94, 8.92, 25.54], [0.09, 7.06, 25.8], [-0.08, 10.26, 27.09], [1.89, 3.87, 6.85], [-1.89, 8.81, 8.53], [-3.78, 6.9, 8.39], [1.89, 4.18, 10.07], [-1.89, 7.64, 11.19], [1.89, 3.03, 12.75], [3.78, 4.89, 12.75], [-1.89, 7.64, 14.31], [1.89, 4.16, 15.43], [-1.89, 8.77, 16.99], [-3.78, 6.91, 16.99], [1.89, 4.16, 18.54], [-1.89, 7.64, 19.67], [1.89, 3.03, 21.22], [3.78, 4.89, 21.22], [-1.88, 7.65, 22.83], [1.97, 4.24, 23.91], [-1.95, 8.75, 25.58], [-3.88, 6.94, 25.52], [1.78, 3.99, 27.11], [-1.89, 3.87, 6.85], [-0.0, 2.91, 8.53], [3.78, 6.9, 8.39], [-1.89, 4.18, 10.07], [0.0, 1.74, 11.19], [-1.89, 3.03, 12.75], [-0.0, 4.89, 12.75], [-0.0, 1.74, 14.31], [-1.89, 4.16, 15.43], [0.0, 2.87, 16.99], [3.78, 6.91, 16.99], [-1.89, 4.16, 18.54], [-0.0, 1.74, 19.67], [-1.89, 3.03, 21.22], [-0.0, 4.89, 21.22], [0.01, 1.76, 22.78], [-1.91, 4.23, 23.8], [0.02, 3.04, 25.3], [3.84, 7.07, 25.63], [-1.74, 4.33, 26.86], [1.44, 3.33, 49.8], [0.03, 1.85, 48.45], [-4.22, 6.27, 47.07], [-2.81, 7.74, 45.67], [1.44, 3.32, 44.28], [2.86, 4.79, 42.9], [-1.39, 9.22, 41.51], [-2.81, 7.74, 40.12], [1.44, 3.32, 38.73], [0.02, 1.84, 37.35], [-4.23, 6.27, 35.96], [-2.81, 7.74, 34.57], [1.43, 3.32, 33.11], [0.03, 1.84, 31.62], [-4.08, 6.28, 30.25], [-2.26, 7.31, 28.76], [2.33, 2.53, 50.75], [0.54, 4.13, 50.73], [4.27, 6.28, 49.8], [2.86, 4.79, 48.45], [-1.39, 9.22, 47.07], [0.03, 10.69, 45.67], [4.27, 6.27, 44.28], [0.02, 1.84, 42.9], [-4.23, 6.27, 41.51], [0.02, 10.69, 40.12], [4.27, 6.27, 38.73], [2.86, 4.79, 37.35], [-1.39, 9.22, 35.96], [0.02, 10.69, 34.57], [4.29, 6.27, 33.1], [2.86, 4.79, 31.67], [-1.41, 9.03, 30.42], [0.66, 9.98, 29.44], [5.16, 5.48, 50.75], [3.37, 7.08, 50.73], [-1.39, 6.28, 49.8], [-2.81, 4.79, 48.45], [-1.39, 3.32, 47.07], [0.03, 4.79, 45.67], [-1.39, 6.27, 44.28], [0.02, 7.74, 42.9], [1.44, 6.27, 41.51], [0.02, 4.79, 40.12], [-1.39, 6.27, 38.73], [-2.81, 4.79, 37.35], [-1.39, 3.32, 35.96], [0.02, 4.79, 34.57], [-1.4, 6.26, 33.25], [-2.83, 4.83, 31.86], [-1.54, 3.33, 30.33], [-0.63, 5.5, 29.52], [-0.51, 5.48, 50.75], [-2.29, 7.08, 50.73], [1.44, 9.23, 49.8], [0.03, 7.74, 48.45], [1.44, 6.27, 47.07], [2.86, 7.74, 45.67], [1.44, 9.22, 44.28], [-2.81, 4.79, 42.9], [-1.39, 3.32, 41.51], [2.86, 7.74, 40.12], [1.44, 9.22, 38.73], [0.02, 7.74, 37.35], [1.44, 6.27, 35.96], [2.86, 7.74, 34.57], [1.45, 9.23, 33.24], [0.03, 7.73, 31.94], [1.46, 6.41, 30.39], [2.37, 8.2, 28.81], [2.33, 8.43, 50.75], [0.54, 10.03, 50.73]], "relaxed_positions_A": [[-0.0, 9.77, 6.85], [1.88, 8.81, 8.53], [-0.0, 6.9, 8.39], [-0.0, 10.08, 10.07], [1.89, 7.64, 11.19], [0.0, 8.93, 12.75], [-3.78, 4.89, 12.75], [1.89, 7.64, 14.31], [0.0, 10.06, 15.43], [1.89, 8.77, 16.99], [0.0, 6.91, 16.99], [0.0, 10.06, 18.54], [1.89, 7.64, 19.67], [0.0, 8.93, 21.22], [-3.78, 4.89, 21.22], [1.88, 7.67, 22.81], [-0.04, 10.04, 23.97], [1.95, 8.93, 25.54], [0.11, 7.04, 25.78], [-0.09, 10.25, 27.03], [1.89, 3.87, 6.85], [-1.89, 8.81, 8.53], [-3.78, 6.9, 8.39], [1.89, 4.18, 10.07], [-1.89, 7.64, 11.19], [1.89, 3.03, 12.75], [3.78, 4.89, 12.75], [-1.89, 7.64, 14.31], [1.89, 4.16, 15.43], [-1.89, 8.77, 16.99], [-3.78, 6.91, 16.99], [1.89, 4.16, 18.54], [-1.89, 7.64, 19.67], [1.89, 3.03, 21.22], [3.78, 4.89, 21.22], [-1.88, 7.64, 22.81], [1.97, 4.22, 23.88], [-1.94, 8.73, 25.57], [-3.89, 6.93, 25.49], [1.78, 4.01, 27.07], [-1.89, 3.87, 6.85], [-0.0, 2.91, 8.53], [3.78, 6.9, 8.39], [-1.89, 4.18, 10.07], [0.0, 1.74, 11.19], [-1.89, 3.03, 12.75], [0.0, 4.89, 12.75], [0.0, 1.74, 14.31], [-1.89, 4.16, 15.43], [0.0, 2.87, 16.99], [3.78, 6.91, 16.99], [-1.89, 4.16, 18.54], [0.0, 1.74, 19.67], [-1.89, 3.03, 21.22], [0.0, 4.89, 21.22], [0.01, 1.75, 22.77], [-1.91, 4.22, 23.78], [0.02, 3.04, 25.28], [3.84, 7.08, 25.62], [-1.72, 4.37, 26.81], [1.43, 3.33, 49.76], [0.02, 1.85, 48.41], [-4.23, 6.28, 47.03], [-2.81, 7.75, 45.63], [1.43, 3.32, 44.24], [2.85, 4.8, 42.86], [-1.4, 9.22, 41.47], [-2.82, 7.75, 40.08], [1.43, 3.32, 38.69], [0.02, 1.85, 37.31], [-4.23, 6.27, 35.92], [-2.82, 7.75, 34.53], [1.42, 3.33, 33.06], [0.02, 1.86, 31.58], [-4.09, 6.31, 30.18], [-2.26, 7.32, 28.69], [2.32, 2.53, 50.71], [0.53, 4.13, 50.69], [4.27, 6.28, 49.76], [2.85, 4.8, 48.41], [-1.4, 9.23, 47.03], [0.02, 10.7, 45.63], [4.27, 6.27, 44.24], [0.02, 1.85, 42.86], [-4.23, 6.27, 41.47], [0.02, 10.7, 40.08], [4.27, 6.27, 38.69], [2.85, 4.8, 37.31], [-1.4, 9.22, 35.92], [0.02, 10.7, 34.53], [4.28, 6.28, 33.06], [2.85, 4.81, 31.63], [-1.44, 9.05, 30.36], [0.61, 10.03, 29.4], [5.15, 5.48, 50.71], [3.36, 7.08, 50.69], [-1.4, 6.28, 49.76], [-2.81, 4.8, 48.41], [-1.4, 3.33, 47.03], [0.02, 4.8, 45.63], [-1.4, 6.27, 44.24], [0.02, 7.75, 42.86], [1.43, 6.27, 41.47], [0.02, 4.8, 40.08], [-1.4, 6.27, 38.69], [-2.82, 4.8, 37.31], [-1.4, 3.32, 35.92], [0.02, 4.8, 34.53], [-1.41, 6.26, 33.2], [-2.84, 4.83, 31.79], [-1.55, 3.32, 30.26], [-0.66, 5.49, 29.45], [-0.51, 5.48, 50.71], [-2.3, 7.08, 50.69], [1.43, 9.23, 49.76], [0.02, 7.75, 48.41], [1.44, 6.28, 47.03], [2.85, 7.75, 45.63], [1.43, 9.22, 44.24], [-2.82, 4.8, 42.86], [-1.4, 3.32, 41.47], [2.85, 7.75, 40.08], [1.43, 9.22, 38.69], [0.02, 7.75, 37.31], [1.43, 6.27, 35.92], [2.85, 7.75, 34.53], [1.44, 9.22, 33.18], [0.01, 7.73, 31.85], [1.46, 6.42, 30.29], [2.32, 8.25, 28.76], [2.32, 8.43, 50.71], [0.53, 10.03, 50.69]], "largest_force_eV_per_A": 0.039}, "run_times": ["structure search with the learned potential PET-MAD and D3 (132 atoms): 176 s on 16 vCPUs (Intel Xeon).", "r²SCAN+rVV10 potentials and edges of a bulk crystal in our DFT code, 2 runs (2 to 8 atoms): 3 to 7 s each on 16 vCPUs (AMD EPYC).", "HSE06 band edges of a bulk crystal in our DFT code (8 atoms): 21 s on 16 vCPUs (AMD EPYC).", "HSE06 band edges of a bulk crystal in our DFT code (2 atoms): 4 s on 16 vCPUs (AMD EPYC).", "r²SCAN+rVV10 relaxation of a slab in our DFT code, 3 runs (60 to 132 atoms): 78 to 585 s each on 16 vCPUs (Intel Xeon).", "r²SCAN+rVV10 single point of a slab in our DFT code (132 atoms): 230 s on 60 vCPUs (Intel Xeon).", "r²SCAN+rVV10 single point of a slab in our DFT code, 2 runs (60 to 72 atoms): 76 to 158 s each on 16 vCPUs (Intel Xeon)."]}